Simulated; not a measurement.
{"title": "Electromigration through the bulk of Ni2Si: activation energies and diffusion coefficients", "crystal": {"formula": "Ni2Si", "structure": "δ phase", "space group": "Pnma (62)", "r²SCAN conventional cell's edges in Å, and its angles": [4.932, 3.698, 7.009, 90.0, 90.0, 90.0]}, "method": "Plane-wave PAW DFT in our DFT code, in a periodic cell of 144 sites, at the perfect crystal's lattice at 0 K, with no spin–orbit coupling or zero-point energy. The learned potential PET-MAD proposed the starting structures, and gives none of the values. Structures and vibrations are r²SCAN's, without spin, with 0.25 eV of Gaussian smearing and k-points about 0.26 Å⁻¹ apart. Energies are single points on an interpolated mesh that is three times as fine, extrapolated from 0.15 eV of smearing to none, each with a search for lower electronic and magnetic states at 0.32 Å⁻¹. PBEsol and RPBE take those structures, scaled to their own volumes of the crystal. The smooth cutoff's middle is 480 eV in r²SCAN and 360 eV in the others. Each energy is corrected to zero pressure, by r²SCAN's stress and bulk modulus. Saddles are from climbing-image elastic bands, and each carrier counts only the lowest routes that were found.", "lab_check": "This method missed its lab check. The main method differed from the measured values of 12 energies of vacancies' formation and migration by 12% on average; 5 elements' activation energies of self-diffusion by 3% on average; 5 elements' diffusion coefficients at high temperatures by a factor of 6.9 on average (all too low); 7 tracers' activation energies in compounds by 27% on average (5 too high); and 4 tracers' diffusion coefficients in compounds by a factor of 110 on average (all too low). Those are in Al, Co, Cu, Mo, MoSi2, Ni2Si, Ni3Al, NiAl, TiAl and W, and we found no firm value for Ru, Rh or Ir. Only the compounds' tracers were outside our limits. Compounds were taken as exactly stoichiometric, though a slight excess of one element can move their energies by more than these misses.", "our_tests": "In r²SCAN, in five or six crystals of high symmetry, cells of over twice the size moved 24 single defects' formation energies by 2% on average (0.13 eV at most), and 10 vacancies' barriers by 2% (0.08 eV). One of those cells' 9 searches for an interstitial missed its lowest form, by 0.2 eV. Denser k-points moved such energies by under 1% on average, and prefactors by up to threefold. A second search, on another potential, repeated 20 of 20 defects' barriers, and VASP's single points differed on 13 by under 1% on average (0.04 eV at most). A search can still miss a lower form or route. ", "about": "A current moves atoms by biasing their diffusion, and this gives that diffusion through the bulk, from the listed carriers alone. Their walks' count of parallel paths can be threefold off. A narrow line's surfaces and boundaries are usually faster. An activation energy is the slope of an Arrhenius plot at 300 °C, and includes the carrier's formation. An element's D is its drift speed under a unit force on its atoms, times kT. It counts only net transport. Cycles that swap like atoms add nothing to it, so a tracer can diffuse many times faster, with a lower activation energy. The faster element's drift first changes the composition, while a void needs whole formula units to leave, whose D is that with the composition kept. The divacancy has one vacancy of each element, and an antisite's vacancy is on the sites that the antisite has joined. Defects are dilute and in equilibrium, which a real film may be far from at 400 °C or less. All methods take their entropies from r²SCAN's classical harmonic vibrations, with any under 1.0 THz raised to that, and with an even thermal expansion to first order. Electrons' and spins' entropies are left out. A compound's formation energies are effective ones: the slope of the Arrhenius plot of a defect's number at 300 °C, at a fixed composition, which is about zero for the defect that holds an excess. An excess of either element is held in solution, though a real crystal may shed it as another phase. The temperatures stand for a working chip, an accelerated test and the hottest step in making its wiring, at zero pressure. The current's force isn't calculated here.", "carriers that rest as other defects, in r²SCAN": {"Si interstitial": "Si on Ni's site and Ni interstitial"}, "by composition": {"stoichiometric": {"along a": {"each carrier's activation energy at its limiting saddle, eV": {"Ni vacancy": {"r²SCAN": 2.25, "PBEsol": 2.28, "RPBE": 1.98}, "Si vacancy": {"r²SCAN": 3.18, "PBEsol": 3.38, "RPBE": 2.8}, "Ni antisite with a vacancy": {"r²SCAN": 4.16, "PBEsol": 4.29, "RPBE": 3.71}, "Si antisite with a vacancy": {"r²SCAN": 4.51, "PBEsol": 4.43, "RPBE": 4.05}, "divacancy": {"r²SCAN": 2.83, "PBEsol": 2.93, "RPBE": 2.48}, "Ni interstitial": {"r²SCAN": 3.62, "PBEsol": 3.65, "RPBE": 3.28}, "Si interstitial": {"r²SCAN": 5.22, "PBEsol": 5.14, "RPBE": 4.63}}, "Ni": {"set mainly, in r²SCAN at 300 °C, by the": "Ni vacancy", "activation energy, eV": {"r²SCAN": 2.25, "PBEsol": 2.3, "RPBE": 1.98, "spread": "0.32 eV, or 15% of their mean size"}, "r²SCAN prefactor, cm²/s": 0.02, "r²SCAN activation volume, in atoms' volumes": 0.87, "log10 of D, in cm²/s": {"100 °C": {"r²SCAN": -32.1, "PBEsol": -32.9, "RPBE": -28.5, "spread": 4.4}, "300 °C": {"r²SCAN": -21.5, "PBEsol": -22.1, "RPBE": -19.2, "spread": 2.9}, "400 °C": {"r²SCAN": -18.6, "PBEsol": -19.1, "RPBE": -16.6, "spread": 2.5}}}, "Si": {"set mainly, in r²SCAN at 300 °C, by the": "divacancy", "activation energy, eV": {"r²SCAN": 2.83, "PBEsol": 2.92, "RPBE": 2.48, "spread": "0.44 eV, or 16% of their mean size"}, "r²SCAN prefactor, cm²/s": 0.006, "r²SCAN activation volume, in atoms' volumes": 1.29, "log10 of D, in cm²/s": {"100 °C": {"r²SCAN": -40.4, "PBEsol": -41.8, "RPBE": -35.7, "spread": 6.1}, "300 °C": {"r²SCAN": -27.1, "PBEsol": -28.0, "RPBE": -24.0, "spread": 4.0}, "400 °C": {"r²SCAN": -23.4, "PBEsol": -24.2, "RPBE": -20.8, "spread": 3.4}}}, "whole formula units": {"set mainly, in r²SCAN at 300 °C, by the": "divacancy", "activation energy, eV": {"r²SCAN": 2.83, "PBEsol": 2.92, "RPBE": 2.48, "spread": "0.44 eV, or 16% of their mean size"}, "r²SCAN prefactor, cm²/s": 0.02, "r²SCAN activation volume, in atoms' volumes": 1.29, "log10 of D, in cm²/s": {"100 °C": {"r²SCAN": -40.0, "PBEsol": -41.3, "RPBE": -35.3, "spread": 6.0}, "300 °C": {"r²SCAN": -26.6, "PBEsol": -27.5, "RPBE": -23.6, "spread": 3.9}, "400 °C": {"r²SCAN": -22.9, "PBEsol": -23.7, "RPBE": -20.3, "spread": 3.4}}}}, "along b": {"each carrier's activation energy at its limiting saddle, eV": {"Ni vacancy": {"r²SCAN": 1.85, "PBEsol": 1.93, "RPBE": 1.61}, "Si vacancy": {"r²SCAN": 3.02, "PBEsol": 3.11, "RPBE": 2.7}, "Ni antisite with a vacancy": {"r²SCAN": 3.0, "PBEsol": 3.15, "RPBE": 2.69}, "Si antisite with a vacancy": {"r²SCAN": 4.4, "PBEsol": 4.36, "RPBE": 3.91}, "divacancy": {"r²SCAN": 2.82, "PBEsol": 3.02, "RPBE": 2.5}, "Ni interstitial": {"r²SCAN": 3.61, "PBEsol": 3.65, "RPBE": 3.24}, "Si interstitial": {"r²SCAN": 5.12, "PBEsol": 5.07, "RPBE": 4.53}}, "Ni": {"set mainly, in r²SCAN at 300 °C, by the": "Ni vacancy", "activation energy, eV": {"r²SCAN": 1.85, "PBEsol": 1.93, "RPBE": 1.61, "spread": "0.32 eV, or 18% of their mean size"}, "r²SCAN prefactor, cm²/s": 0.007, "r²SCAN activation volume, in atoms' volumes": 0.71, "log10 of D, in cm²/s": {"100 °C": {"r²SCAN": -27.2, "PBEsol": -28.3, "RPBE": -24.0, "spread": 4.3}, "300 °C": {"r²SCAN": -18.4, "PBEsol": -19.2, "RPBE": -16.4, "spread": 2.8}, "400 °C": {"r²SCAN": -16.0, "PBEsol": -16.7, "RPBE": -14.3, "spread": 2.4}}}, "Si": {"set mainly, in r²SCAN at 300 °C, by the": "divacancy", "activation energy, eV": {"r²SCAN": 2.84, "PBEsol": 3.06, "RPBE": 2.52, "spread": "0.54 eV, or 19% of their mean size"}, "r²SCAN prefactor, cm²/s": 0.005, "r²SCAN activation volume, in atoms' volumes": 1.29, "log10 of D, in cm²/s": {"100 °C": {"r²SCAN": -40.6, "PBEsol": -43.2, "RPBE": -36.3, "spread": 6.9}, "300 °C": {"r²SCAN": -27.3, "PBEsol": -28.8, "RPBE": -24.5, "spread": 4.3}, "400 °C": {"r²SCAN": -23.6, "PBEsol": -24.8, "RPBE": -21.2, "spread": 3.6}}}, "whole formula units": {"set mainly, in r²SCAN at 300 °C, by the": "divacancy", "activation energy, eV": {"r²SCAN": 2.84, "PBEsol": 3.06, "RPBE": 2.52, "spread": "0.54 eV, or 19% of their mean size"}, "r²SCAN prefactor, cm²/s": 0.01, "r²SCAN activation volume, in atoms' volumes": 1.29, "log10 of D, in cm²/s": {"100 °C": {"r²SCAN": -40.1, "PBEsol": -42.7, "RPBE": -35.8, "spread": 6.9}, "300 °C": {"r²SCAN": -26.8, "PBEsol": -28.4, "RPBE": -24.0, "spread": 4.4}, "400 °C": {"r²SCAN": -23.1, "PBEsol": -24.4, "RPBE": -20.7, "spread": 3.7}}}}, "along c": {"each carrier's activation energy at its limiting saddle, eV": {"Ni vacancy": {"r²SCAN": 2.0, "PBEsol": 2.02, "RPBE": 1.77}, "Si vacancy": {"r²SCAN": 3.42, "PBEsol": 3.47, "RPBE": 3.03}, "Ni antisite with a vacancy": {"r²SCAN": 4.27, "PBEsol": 4.5, "RPBE": 3.8}, "Si antisite with a vacancy": {"r²SCAN": 4.52, "PBEsol": 4.47, "RPBE": 4.05}, "divacancy": {"r²SCAN": 2.83, "PBEsol": 3.02, "RPBE": 2.5}, "Ni interstitial": {"r²SCAN": 3.64, "PBEsol": 3.7, "RPBE": 3.28}, "Si interstitial": {"r²SCAN": 5.25, "PBEsol": 5.14, "RPBE": 4.63}}, "Ni": {"set mainly, in r²SCAN at 300 °C, by the": "Ni vacancy", "activation energy, eV": {"r²SCAN": 2.0, "PBEsol": 2.01, "RPBE": 1.77, "spread": "0.25 eV, or 13% of their mean size"}, "r²SCAN prefactor, cm²/s": 0.02, "r²SCAN activation volume, in atoms' volumes": 0.7, "log10 of D, in cm²/s": {"100 °C": {"r²SCAN": -28.8, "PBEsol": -29.1, "RPBE": -25.6, "spread": 3.5}, "300 °C": {"r²SCAN": -19.4, "PBEsol": -19.6, "RPBE": -17.3, "spread": 2.3}, "400 °C": {"r²SCAN": -16.8, "PBEsol": -17.0, "RPBE": -15.0, "spread": 2.0}}}, "Si": {"set mainly, in r²SCAN at 300 °C, by the": "divacancy", "activation energy, eV": {"r²SCAN": 2.82, "PBEsol": 3.01, "RPBE": 2.49, "spread": "0.51 eV, or 19% of their mean size"}, "r²SCAN prefactor, cm²/s": 0.006, "r²SCAN activation volume, in atoms' volumes": 1.31, "log10 of D, in cm²/s": {"100 °C": {"r²SCAN": -40.4, "PBEsol": -42.8, "RPBE": -35.9, "spread": 6.9}, "300 °C": {"r²SCAN": -27.1, "PBEsol": -28.6, "RPBE": -24.2, "spread": 4.4}, "400 °C": {"r²SCAN": -23.4, "PBEsol": -24.7, "RPBE": -20.9, "spread": 3.8}}}, "whole formula units": {"set mainly, in r²SCAN at 300 °C, by the": "divacancy", "activation energy, eV": {"r²SCAN": 2.82, "PBEsol": 3.01, "RPBE": 2.49, "spread": "0.51 eV, or 19% of their mean size"}, "r²SCAN prefactor, cm²/s": 0.02, "r²SCAN activation volume, in atoms' volumes": 1.31, "log10 of D, in cm²/s": {"100 °C": {"r²SCAN": -39.9, "PBEsol": -42.3, "RPBE": -35.5, "spread": 6.8}, "300 °C": {"r²SCAN": -26.6, "PBEsol": -28.1, "RPBE": -23.7, "spread": 4.4}, "400 °C": {"r²SCAN": -22.9, "PBEsol": -24.2, "RPBE": -20.4, "spread": 3.8}}}}}, "0.2 at.% more Ni": {"along a": {"each carrier's activation energy at its limiting saddle, eV": {"Ni vacancy": {"r²SCAN": 2.54, "PBEsol": 2.58, "RPBE": 2.24}, "Si vacancy": {"r²SCAN": 2.6, "PBEsol": 2.77, "RPBE": 2.26}, "Ni antisite with a vacancy": {"r²SCAN": 2.71, "PBEsol": 2.78, "RPBE": 2.37}, "Si antisite with a vacancy": {"r²SCAN": 5.67, "PBEsol": 5.64, "RPBE": 5.13}, "divacancy": {"r²SCAN": 2.54, "PBEsol": 2.62, "RPBE": 2.21}, "Ni interstitial": {"r²SCAN": 3.33, "PBEsol": 3.34, "RPBE": 3.01}, "Si interstitial": {"r²SCAN": 5.8, "PBEsol": 5.75, "RPBE": 5.17}}, "Ni": {"set mainly, in r²SCAN at 300 °C, by the": "Ni vacancy", "activation energy, eV": {"r²SCAN": 2.54, "PBEsol": 2.6, "RPBE": 2.25, "spread": "0.35 eV, or 14% of their mean size"}, "r²SCAN prefactor, cm²/s": 0.08, "r²SCAN activation volume, in atoms' volumes": 1.02, "log10 of D, in cm²/s": {"100 °C": {"r²SCAN": -35.4, "PBEsol": -36.3, "RPBE": -31.5, "spread": 4.8}, "300 °C": {"r²SCAN": -23.4, "PBEsol": -24.1, "RPBE": -20.9, "spread": 3.2}, "400 °C": {"r²SCAN": -20.1, "PBEsol": -20.7, "RPBE": -17.9, "spread": 2.8}}}, "Si": {"set mainly, in r²SCAN at 300 °C, by the": "divacancy", "shares in that control, as d ln D / d ln(the carrier's rate)": {"Si vacancy": 0.45, "divacancy": 0.55}, "activation energy, eV": {"r²SCAN": 2.57, "PBEsol": 2.64, "RPBE": 2.24, "spread": "0.41 eV, or 16% of their mean size"}, "r²SCAN prefactor, cm²/s": 0.004, "r²SCAN activation volume, in atoms' volumes": 1.13, "log10 of D, in cm²/s": {"100 °C": {"r²SCAN": -37.1, "PBEsol": -38.4, "RPBE": -32.6, "spread": 5.8}, "300 °C": {"r²SCAN": -25.0, "PBEsol": -26.0, "RPBE": -22.0, "spread": 4.0}, "400 °C": {"r²SCAN": -21.6, "PBEsol": -22.5, "RPBE": -19.1, "spread": 3.4}}}, "whole formula units": {"set mainly, in r²SCAN at 300 °C, by the": "divacancy", "shares in that control, as d ln D / d ln(the carrier's rate)": {"Si vacancy": 0.42, "divacancy": 0.54}, "activation energy, eV": {"r²SCAN": 2.57, "PBEsol": 2.64, "RPBE": 2.24, "spread": "0.41 eV, or 16% of their mean size"}, "r²SCAN prefactor, cm²/s": 0.01, "r²SCAN activation volume, in atoms' volumes": 1.13, "log10 of D, in cm²/s": {"100 °C": {"r²SCAN": -36.6, "PBEsol": -37.9, "RPBE": -32.1, "spread": 5.8}, "300 °C": {"r²SCAN": -24.5, "PBEsol": -25.5, "RPBE": -21.6, "spread": 3.9}, "400 °C": {"r²SCAN": -21.2, "PBEsol": -22.0, "RPBE": -18.7, "spread": 3.3}}}}, "along b": {"each carrier's activation energy at its limiting saddle, eV": {"Ni vacancy": {"r²SCAN": 2.14, "PBEsol": 2.24, "RPBE": 1.88}, "Si vacancy": {"r²SCAN": 2.44, "PBEsol": 2.51, "RPBE": 2.16}, "Ni antisite with a vacancy": {"r²SCAN": 1.55, "PBEsol": 1.64, "RPBE": 1.35}, "Si antisite with a vacancy": {"r²SCAN": 5.56, "PBEsol": 5.57, "RPBE": 4.99}, "divacancy": {"r²SCAN": 2.53, "PBEsol": 2.72, "RPBE": 2.23}, "Ni interstitial": {"r²SCAN": 3.32, "PBEsol": 3.35, "RPBE": 2.97}, "Si interstitial": {"r²SCAN": 5.7, "PBEsol": 5.68, "RPBE": 5.06}}, "Ni": {"set mainly, in r²SCAN at 300 °C, by the": "Ni vacancy", "shares in that control, as d ln D / d ln(the carrier's rate)": {"Ni vacancy": 0.51, "Ni antisite with a vacancy": 0.49}, "activation energy, eV": {"r²SCAN": 1.85, "PBEsol": 1.93, "RPBE": 1.76, "spread": "0.17 eV, or 9% of their mean size"}, "r²SCAN prefactor, cm²/s": 0.0002, "r²SCAN activation volume, in atoms' volumes": 0.73, "log10 of D, in cm²/s": {"100 °C": {"r²SCAN": -27.6, "PBEsol": -28.9, "RPBE": -24.9, "spread": 4.0}, "300 °C": {"r²SCAN": -20.0, "PBEsol": -20.8, "RPBE": -17.9, "spread": 2.9}, "400 °C": {"r²SCAN": -17.4, "PBEsol": -18.2, "RPBE": -15.6, "spread": 2.6}}}, "Si": {"set mainly, in r²SCAN at 300 °C, by the": "Ni antisite with a vacancy", "activation energy, eV": {"r²SCAN": 1.55, "PBEsol": 1.64, "RPBE": 1.35, "spread": "0.29 eV, or 19% of their mean size"}, "r²SCAN prefactor, cm²/s": 2e-06, "r²SCAN activation volume, in atoms' volumes": 0.59, "log10 of D, in cm²/s": {"100 °C": {"r²SCAN": -26.7, "PBEsol": -28.0, "RPBE": -24.0, "spread": 4.0}, "300 °C": {"r²SCAN": -19.4, "PBEsol": -20.2, "RPBE": -17.7, "spread": 2.5}, "400 °C": {"r²SCAN": -17.4, "PBEsol": -18.1, "RPBE": -15.9, "spread": 2.2}}}, "whole formula units": {"set mainly, in r²SCAN at 300 °C, by the": "Ni vacancy", "activation energy, eV": {"r²SCAN": 2.12, "PBEsol": 2.22, "RPBE": 1.82, "spread": "0.40 eV, or 19% of their mean size"}, "r²SCAN prefactor, cm²/s": 0.02, "r²SCAN activation volume, in atoms' volumes": 0.85, "log10 of D, in cm²/s": {"100 °C": {"r²SCAN": -30.4, "PBEsol": -31.7, "RPBE": -26.9, "spread": 4.8}, "300 °C": {"r²SCAN": -20.3, "PBEsol": -21.2, "RPBE": -18.1, "spread": 3.1}, "400 °C": {"r²SCAN": -17.6, "PBEsol": -18.3, "RPBE": -15.8, "spread": 2.5}}}}, "along c": {"each carrier's activation energy at its limiting saddle, eV": {"Ni vacancy": {"r²SCAN": 2.29, "PBEsol": 2.33, "RPBE": 2.04}, "Si vacancy": {"r²SCAN": 2.84, "PBEsol": 2.86, "RPBE": 2.5}, "Ni antisite with a vacancy": {"r²SCAN": 2.82, "PBEsol": 3.0, "RPBE": 2.46}, "Si antisite with a vacancy": {"r²SCAN": 5.68, "PBEsol": 5.68, "RPBE": 5.12}, "divacancy": {"r²SCAN": 2.54, "PBEsol": 2.72, "RPBE": 2.23}, "Ni interstitial": {"r²SCAN": 3.35, "PBEsol": 3.4, "RPBE": 3.01}, "Si interstitial": {"r²SCAN": 5.83, "PBEsol": 5.75, "RPBE": 5.16}}, "Ni": {"set mainly, in r²SCAN at 300 °C, by the": "Ni vacancy", "activation energy, eV": {"r²SCAN": 2.29, "PBEsol": 2.32, "RPBE": 2.03, "spread": "0.28 eV, or 13% of their mean size"}, "r²SCAN prefactor, cm²/s": 0.08, "r²SCAN activation volume, in atoms' volumes": 0.85, "log10 of D, in cm²/s": {"100 °C": {"r²SCAN": -32.0, "PBEsol": -32.5, "RPBE": -28.6, "spread": 3.9}, "300 °C": {"r²SCAN": -21.2, "PBEsol": -21.6, "RPBE": -19.0, "spread": 2.6}, "400 °C": {"r²SCAN": -18.2, "PBEsol": -18.5, "RPBE": -16.3, "spread": 2.2}}}, "Si": {"set mainly, in r²SCAN at 300 °C, by the": "divacancy", "activation energy, eV": {"r²SCAN": 2.54, "PBEsol": 2.72, "RPBE": 2.23, "spread": "0.49 eV, or 20% of their mean size"}, "r²SCAN prefactor, cm²/s": 0.001, "r²SCAN activation volume, in atoms' volumes": 1.15, "log10 of D, in cm²/s": {"100 °C": {"r²SCAN": -37.2, "PBEsol": -39.4, "RPBE": -33.0, "spread": 6.4}, "300 °C": {"r²SCAN": -25.2, "PBEsol": -26.6, "RPBE": -22.5, "spread": 4.1}, "400 °C": {"r²SCAN": -21.9, "PBEsol": -23.0, "RPBE": -19.6, "spread": 3.4}}}, "whole formula units": {"set mainly, in r²SCAN at 300 °C, by the": "divacancy", "activation energy, eV": {"r²SCAN": 2.54, "PBEsol": 2.72, "RPBE": 2.23, "spread": "0.49 eV, or 20% of their mean size"}, "r²SCAN prefactor, cm²/s": 0.004, "r²SCAN activation volume, in atoms' volumes": 1.15, "log10 of D, in cm²/s": {"100 °C": {"r²SCAN": -36.7, "PBEsol": -38.9, "RPBE": -32.5, "spread": 6.4}, "300 °C": {"r²SCAN": -24.7, "PBEsol": -26.1, "RPBE": -22.0, "spread": 4.1}, "400 °C": {"r²SCAN": -21.4, "PBEsol": -22.5, "RPBE": -19.1, "spread": 3.4}}}}}, "0.2 at.% more Si": {"along a": {"each carrier's activation energy at its limiting saddle, eV": {"Ni vacancy": {"r²SCAN": 1.41, "PBEsol": 1.51, "RPBE": 1.21}, "Si vacancy": {"r²SCAN": 4.85, "PBEsol": 4.92, "RPBE": 4.33}, "Ni antisite with a vacancy": {"r²SCAN": 8.33, "PBEsol": 8.15, "RPBE": 7.53}, "Si antisite with a vacancy": {"r²SCAN": 1.17, "PBEsol": 1.34, "RPBE": 1.0}, "divacancy": {"r²SCAN": 3.67, "PBEsol": 3.7, "RPBE": 3.24}, "Ni interstitial": {"r²SCAN": 4.46, "PBEsol": 4.42, "RPBE": 4.04}, "Si interstitial": {"r²SCAN": 3.55, "PBEsol": 3.6, "RPBE": 3.1}}, "Ni": {"set mainly, in r²SCAN at 300 °C, by the": "Ni vacancy", "activation energy, eV": {"r²SCAN": 1.4, "PBEsol": 1.44, "RPBE": 1.2, "spread": "0.24 eV, or 18% of their mean size"}, "r²SCAN prefactor, cm²/s": 0.0002, "r²SCAN activation volume, in atoms' volumes": 0.53, "log10 of D, in cm²/s": {"100 °C": {"r²SCAN": -22.7, "PBEsol": -23.4, "RPBE": -20.0, "spread": 3.4}, "300 °C": {"r²SCAN": -16.0, "PBEsol": -16.6, "RPBE": -14.3, "spread": 2.3}, "400 °C": {"r²SCAN": -14.2, "PBEsol": -14.7, "RPBE": -12.7, "spread": 2.0}}}, "Si": {"set mainly, in r²SCAN at 300 °C, by the": "Si antisite with a vacancy", "activation energy, eV": {"r²SCAN": 1.17, "PBEsol": 1.32, "RPBE": 1.0, "spread": "0.33 eV, or 28% of their mean size"}, "r²SCAN prefactor, cm²/s": 6e-08, "r²SCAN activation volume, in atoms' volumes": -0.48, "log10 of D, in cm²/s": {"100 °C": {"r²SCAN": -23.5, "PBEsol": -23.8, "RPBE": -21.0, "spread": 2.8}, "300 °C": {"r²SCAN": -17.4, "PBEsol": -17.2, "RPBE": -15.8, "spread": 1.6}, "400 °C": {"r²SCAN": -16.0, "PBEsol": -15.6, "RPBE": -14.5, "spread": 1.5}}}, "whole formula units": {"set mainly, in r²SCAN at 300 °C, by the": "Si antisite with a vacancy", "activation energy, eV": {"r²SCAN": 1.23, "PBEsol": 1.47, "RPBE": 1.04, "spread": "0.43 eV, or 35% of their mean size"}, "r²SCAN prefactor, cm²/s": 5e-07, "r²SCAN activation volume, in atoms' volumes": -0.21, "log10 of D, in cm²/s": {"100 °C": {"r²SCAN": -23.5, "PBEsol": -24.5, "RPBE": -20.9, "spread": 3.6}, "300 °C": {"r²SCAN": -17.1, "PBEsol": -17.3, "RPBE": -15.4, "spread": 1.9}, "400 °C": {"r²SCAN": -15.6, "PBEsol": -15.5, "RPBE": -14.1, "spread": 1.5}}}}, "along b": {"each carrier's activation energy at its limiting saddle, eV": {"Ni vacancy": {"r²SCAN": 1.01, "PBEsol": 1.16, "RPBE": 0.85}, "Si vacancy": {"r²SCAN": 4.69, "PBEsol": 4.66, "RPBE": 4.23}, "Ni antisite with a vacancy": {"r²SCAN": 7.18, "PBEsol": 7.02, "RPBE": 6.51}, "Si antisite with a vacancy": {"r²SCAN": 1.06, "PBEsol": 1.27, "RPBE": 0.86}, "divacancy": {"r²SCAN": 3.66, "PBEsol": 3.79, "RPBE": 3.27}, "Ni interstitial": {"r²SCAN": 4.44, "PBEsol": 4.42, "RPBE": 4.01}, "Si interstitial": {"r²SCAN": 3.45, "PBEsol": 3.53, "RPBE": 3.0}}, "Ni": {"set mainly, in r²SCAN at 300 °C, by the": "Ni vacancy", "activation energy, eV": {"r²SCAN": 1.01, "PBEsol": 1.16, "RPBE": 0.85, "spread": "0.31 eV, or 31% of their mean size"}, "r²SCAN prefactor, cm²/s": 9e-05, "r²SCAN activation volume, in atoms' volumes": 0.46, "log10 of D, in cm²/s": {"100 °C": {"r²SCAN": -17.9, "PBEsol": -19.4, "RPBE": -15.6, "spread": 3.8}, "300 °C": {"r²SCAN": -12.9, "PBEsol": -13.8, "RPBE": -11.5, "spread": 2.3}, "400 °C": {"r²SCAN": -11.6, "PBEsol": -12.3, "RPBE": -10.4, "spread": 1.9}}}, "Si": {"set mainly, in r²SCAN at 300 °C, by the": "Si antisite with a vacancy", "activation energy, eV": {"r²SCAN": 1.09, "PBEsol": 1.27, "RPBE": 0.88, "spread": "0.39 eV, or 36% of their mean size"}, "r²SCAN prefactor, cm²/s": 6e-08, "r²SCAN activation volume, in atoms' volumes": -0.53, "log10 of D, in cm²/s": {"100 °C": {"r²SCAN": -22.4, "PBEsol": -22.9, "RPBE": -19.6, "spread": 3.3}, "300 °C": {"r²SCAN": -16.8, "PBEsol": -16.6, "RPBE": -14.9, "spread": 1.9}, "400 °C": {"r²SCAN": -15.4, "PBEsol": -14.9, "RPBE": -13.8, "spread": 1.6}}}, "whole formula units": {"set mainly, in r²SCAN at 300 °C, by the": "Si antisite with a vacancy", "activation energy, eV": {"r²SCAN": 1.09, "PBEsol": 1.27, "RPBE": 0.88, "spread": "0.39 eV, or 36% of their mean size"}, "r²SCAN prefactor, cm²/s": 2e-07, "r²SCAN activation volume, in atoms' volumes": -0.53, "log10 of D, in cm²/s": {"100 °C": {"r²SCAN": -21.9, "PBEsol": -22.4, "RPBE": -19.1, "spread": 3.3}, "300 °C": {"r²SCAN": -16.3, "PBEsol": -16.1, "RPBE": -14.5, "spread": 1.8}, "400 °C": {"r²SCAN": -14.9, "PBEsol": -14.5, "RPBE": -13.3, "spread": 1.6}}}}, "along c": {"each carrier's activation energy at its limiting saddle, eV": {"Ni vacancy": {"r²SCAN": 1.17, "PBEsol": 1.25, "RPBE": 1.0}, "Si vacancy": {"r²SCAN": 5.09, "PBEsol": 5.01, "RPBE": 4.56}, "Ni antisite with a vacancy": {"r²SCAN": 8.45, "PBEsol": 8.37, "RPBE": 7.62}, "Si antisite with a vacancy": {"r²SCAN": 1.18, "PBEsol": 1.38, "RPBE": 0.99}, "divacancy": {"r²SCAN": 3.67, "PBEsol": 3.79, "RPBE": 3.27}, "Ni interstitial": {"r²SCAN": 4.47, "PBEsol": 4.47, "RPBE": 4.05}, "Si interstitial": {"r²SCAN": 3.58, "PBEsol": 3.6, "RPBE": 3.1}}, "Ni": {"set mainly, in r²SCAN at 300 °C, by the": "Ni vacancy", "activation energy, eV": {"r²SCAN": 1.16, "PBEsol": 1.24, "RPBE": 1.0, "spread": "0.24 eV, or 21% of their mean size"}, "r²SCAN prefactor, cm²/s": 0.0002, "r²SCAN activation volume, in atoms' volumes": 0.44, "log10 of D, in cm²/s": {"100 °C": {"r²SCAN": -19.5, "PBEsol": -20.2, "RPBE": -17.3, "spread": 2.9}, "300 °C": {"r²SCAN": -13.9, "PBEsol": -14.2, "RPBE": -12.4, "spread": 1.8}, "400 °C": {"r²SCAN": -12.4, "PBEsol": -12.6, "RPBE": -11.1, "spread": 1.5}}}, "Si": {"set mainly, in r²SCAN at 300 °C, by the": "Si antisite with a vacancy", "activation energy, eV": {"r²SCAN": 1.17, "PBEsol": 1.36, "RPBE": 0.98, "spread": "0.38 eV, or 33% of their mean size"}, "r²SCAN prefactor, cm²/s": 6e-08, "r²SCAN activation volume, in atoms' volumes": -0.49, "log10 of D, in cm²/s": {"100 °C": {"r²SCAN": -23.6, "PBEsol": -24.2, "RPBE": -20.8, "spread": 3.4}, "300 °C": {"r²SCAN": -17.5, "PBEsol": -17.5, "RPBE": -15.7, "spread": 1.8}, "400 °C": {"r²SCAN": -16.0, "PBEsol": -15.7, "RPBE": -14.4, "spread": 1.6}}}, "whole formula units": {"set mainly, in r²SCAN at 300 °C, by the": "Si antisite with a vacancy", "activation energy, eV": {"r²SCAN": 1.17, "PBEsol": 1.36, "RPBE": 0.98, "spread": "0.38 eV, or 33% of their mean size"}, "r²SCAN prefactor, cm²/s": 2e-07, "r²SCAN activation volume, in atoms' volumes": -0.49, "log10 of D, in cm²/s": {"100 °C": {"r²SCAN": -23.1, "PBEsol": -23.7, "RPBE": -20.3, "spread": 3.4}, "300 °C": {"r²SCAN": -17.0, "PBEsol": -17.0, "RPBE": -15.2, "spread": 1.8}, "400 °C": {"r²SCAN": -15.5, "PBEsol": -15.3, "RPBE": -14.0, "spread": 1.5}}}}}}, "for reference, copper, calculated alike": {"set mainly, in r²SCAN at 300 °C, by the": "Cu vacancy", "activation energy, eV": {"r²SCAN": 1.96, "PBEsol": 2.07, "RPBE": 1.68, "spread": "0.39 eV, or 20% of their mean size"}, "r²SCAN prefactor, cm²/s": 0.05, "r²SCAN activation volume, in atoms' volumes": 0.83, "log10 of D, in cm²/s": {"100 °C": {"r²SCAN": -27.8, "PBEsol": -29.3, "RPBE": -24.1, "spread": 5.2}, "300 °C": {"r²SCAN": -18.6, "PBEsol": -19.5, "RPBE": -16.1, "spread": 3.4}, "400 °C": {"r²SCAN": -16.0, "PBEsol": -16.8, "RPBE": -13.9, "spread": 2.9}}}, "doubts": ["Some of these results are doubtful; see the notes after them."], "notes_on_the_results": {"doubts": ["For the Ni antisite with a vacancy: The potential's search left paths untried or unsettled that might be lower along a and along c.", "For the divacancy: The potential's search left paths untried or unsettled that might be lower."]}}